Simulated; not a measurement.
{"reaction": "HfI4 + C6H5OH → Hf(OC6H5)I3 + HI", "site": "C6H5OH stands for a phenolic hydroxyl. The surface is an oxidised carbon mask, or a resist.", "what": "Exchange. It breaks Hf–I and H–O, and makes Hf–O and H–I.", "about": "In area-selective deposition, unwanted growth often starts at a few sites or flaws of the surface that should stay bare. This is one first reaction at such a site, of a precursor, a fragment of one, an inhibitor, a co-reactant or a by-product. The second reactant is a small molecule that stands for one site of a surface, and its other groups only cap the bonds that would go on into the solid. It's free in the gas, so it lacks the solid's stiffness, crowding and neighbouring sites, and a cap that bends round and binds can set a value or a trend. Each molecule is taken as a monomer, though some dimerise, as many of Al's do. The entropies and rates are those of two free molecules, so they don't give a chance of sticking to a surface. The reaction was listed by rule, so the same pair may react faster in another way, and its molecules may never have been made. A complex may be held by a cap, and needn't be the lowest. Formulas show which atoms were joined at the start, and no multiple bonds.", "method": {"program": "PySCF 2.15.1, in Gaussian basis sets with density fitting. Elements beyond Kr have scalar-relativistic core potentials, and lighter ones no relativity.", "search": "The learned potential OrbMol-v2 searched each molecule's shapes, conformers and spins. It sought the path from random guesses with the bonds half made, and by drawing the free molecules together, and followed each saddle down on both sides. Isomers of one complex are taken to interconvert freely.", "structures": "The lowest few forms of each molecule and the lowest path's saddles were relaxed in ωB97X-D3(BJ), in def2-TZVP with def2-SVP on C and H. So were that path's intermediates, and the reactants' complex and the deepest one where the potential binds them by over 34 kJ/mol, in one whole spin. That functional also gave the harmonic vibrations (by finite differences), the dipoles, the Mayer bond orders and the Hirshfeld charges, whose free atoms are spherical, spin-restricted Hartree–Fock ones.", "energies": "Single points on those structures in def2-TZVPD, with no counterpoise correction. ωB97M-V is the main method, and each molecule has the spin that is lowest in it. Open shells are unrestricted, and so is a singlet saddle, pair's complex or molecule with a partly filled d shell, where ωB97X-D3(BJ) finds that lower. Those states were tested for stability only in that functional, from which the others start. The d⁰ molecules of Cr, Ru and Os were tested too, unless a doubt says otherwise, but are taken as open shells only where all four functionals prefer that by 8 kJ/mol or more, since exact exchange favours it. Other singlet molecules are restricted and untested. r²SCAN has no exact exchange, and usually puts barriers too low. Spin–orbit coupling is left out, but for the levels of free O, OH and halogen atoms, which are from separate first-order PBE0 runs in our DFT code.", "thermal_terms": "Ideal gases at 1 bar, of rigid rotors with unscaled harmonic vibrations, each in one conformer. The entropy of modes under about 100 cm⁻¹ is damped by Grimme's formula. All the methods share these terms.", "rates": "Transition-state theory from the free reactants over each saddle, with Eckart's tunnelling. That is in series with their meeting, as hard spheres 5 Å across, and with the products' parting, by detailed balance with such a meeting (or for a single product, with its falling apart at kT/h). They're forward rates, in the limit of high pressure, with any complex in a steady state. An error of 10 kJ/mol changes one eightfold at 300 °C. The shared entropies' error can be tenfold too, and isn't in the spread."}, "known_errors": ["Against measurements on small molecules, ωB97M-V missed three of our five marks. Its reaction enthalpies are off by 7 kJ/mol on average (8%) in 27 cases with no transition metal, which passed, and by 20 (24%) in 14 with one, which missed. Its 16 rates of abstraction are off threefold on average, which passed. Its 12 other rates are off twentyfold, and their changes between like cases by 106%, which missed. The worst are its only two of transition metals: Ti(NMe2)4 with NH3 is ten million times too slow, for no known reason, and Fe(CO)4 with H2, which changes spin, 20,000 times too fast. Its 20 activation energies are off by 7 kJ/mol (42%), which missed. In that order CCSD(T), which lacks that Ti case, is off by 6%, 16%, elevenfold, eightfold and 21%. Four more cases have no calculated rate. Nearly all the rates are of silanes and germanes, and none is of Mo, W, Ru, Rh or Ir, nor of an exchange between centres, a silylation, an addition to an oxo or a transfer of O.", "In 47 random cases with a rate, most of them small, a separate search from other random starts gave one over ten times higher in 1 (2%), by 300,000 times, and over ten times lower in 2.", "DFT refines only the potential's lowest saddle for a stage, unless that fails. ", "No site's model was checked against a measurement on a surface. So a small difference between two sites may be chance."], "molecules": {"HfI4": {"spin": "singlet", "reacting_bonds": ["Hf–I 2.64 Å, order 1.26"], "charges_e": ["Hf +0.39"], "dipole_D": 0.0, "symmetry_number": 12}, "C6H5OH": {"spin": "singlet", "reacting_bonds": ["H–O 0.96 Å, order 0.96"], "dipole_D": 1.35, "symmetry_number": 1}, "Hf(OC6H5)I3": {"spin": "singlet", "reacting_bonds": ["Hf–O 1.88 Å, order 1.14"], "charges_e": ["Hf +0.53"], "dipole_D": 2.5, "symmetry_number": 1}, "HI": {"spin": "singlet", "reacting_bonds": ["H–I 1.61 Å, order 0.99"], "dipole_D": 0.51, "symmetry_number": 1}}, "reaction_enthalpy_at_298_K_kJ_mol": {"ωB97M-V": -22.9, "PW6B95-D3(BJ)": -12.9, "PBE0-D3(BJ)": -10.5, "r²SCAN-D4": -17.5, "range": "12.4 kJ/mol, 78% of their mean size", "signs": "agree"}, "of_which_zero_point_kJ_mol": -14.5, "reaction_entropy_at_298_K_J_mol_K": -1.2, "ωB97M-V_reaction_free_energy_at_1_bar_kJ_mol": {"100 °C": -21.9, "200 °C": -21.1, "300 °C": -20.3, "400 °C": -19.5}, "paths": [{"whole_spin": "singlet", "tries": 264, "path": "The lowest found. A lower one may exist.", "stages": [{"imaginary_mode_cm-1": "694i", "enthalpy_over_the_free_reactants_at_298_K_kJ_mol": {"ωB97M-V": 9.6, "PW6B95-D3(BJ)": 13.9, "PBE0-D3(BJ)": 9.5, "r²SCAN-D4": 7.3, "range": "6.6 kJ/mol, 66% of their mean size", "signs": "agree"}, "of_which_zero_point_kJ_mol": -15.8, "entropy_at_298_K_J_mol_K": -154.3, "parting": ["Hf–I 3.06 Å, order 0.43", "H–O 1.44 Å, order 0.18"], "forming": ["Hf–O 2.01 Å, order 0.80", "H–I 1.73 Å, order 0.73"], "charge_on_the_first_reactants_atoms_e": 0.02, "structure_Å": "Hf 0.00 0.00 0.00; I -0.12 -0.30 -2.64; I -2.30 1.26 0.45; I -0.37 -2.21 1.44; I 2.99 -0.66 -0.13; O 1.10 1.51 0.76; H 2.34 0.81 0.52; C 0.95 2.76 1.32; C 0.75 2.87 2.70; H 0.70 1.97 3.31; C 0.61 4.14 3.26; H 0.44 4.24 4.34; C 0.67 5.28 2.45; H 0.55 6.27 2.90; C 0.87 5.15 1.08; H 0.92 6.04 0.44; C 1.02 3.89 0.50; H 1.17 3.76 -0.57"}], "lowest_complexes_found": [{"what": "the reactants' complex", "enthalpy_over_the_free_reactants_at_298_K_kJ_mol": {"ωB97M-V": -57.1, "PW6B95-D3(BJ)": -51.6, "PBE0-D3(BJ)": -50.1, "r²SCAN-D4": -44.3, "range": "12.8 kJ/mol, 25% of their mean size", "signs": "agree"}, "entropy_at_298_K_J_mol_K": -157.8, "parting": ["Hf–I 2.71 Å, order 1.01", "H–O 0.97 Å, order 0.90"], "forming": ["Hf–O 2.35 Å, order 0.30", "H–I 2.67 Å, order 0.05"], "charge_on_the_first_reactants_atoms_e": -0.18}]}], "rates": {"°C": [100, 200, 300, 400], "log10_rate_constant_cm3_per_molecule_and_s": {"ωB97M-V": [-15.8, -15.6, -15.4, -15.2], "PW6B95-D3(BJ)": [-16.4, -16.0, -15.7, -15.5], "PBE0-D3(BJ)": [-15.8, -15.6, -15.3, -15.2], "r²SCAN-D4": [-15.5, -15.3, -15.1, -15.0], "range": [0.9, 0.7, 0.6, 0.5]}, "ωB97M-V_log10_chance_per_collision": [-6.2, -6.0, -5.8, -5.7], "ωB97M-V_limited_at_300_°C_by": "a saddle", "ωB97M-V_tunnelling_factor_at_the_highest_saddle": [1.4, 1.2, 1.2, 1.1]}, "run_times": ["search over shapes, conformers and spins, with the learned potential OrbMol-v2, 4 runs (2 to 16 atoms): 7 to 43 s each on 4 vCPUs (AMD EPYC, Intel Xeon).", "ωB97X-D3(BJ) relaxations and vibrations, and single points in four functionals, in PySCF (5 atoms): 308 s on 8 vCPUs (AMD EPYC).", "ωB97X-D3(BJ) relaxations and vibrations, and single points in four functionals, in PySCF, 2 runs (2 to 13 atoms): 11 to 454 s each on 4 vCPUs (AMD EPYC, Intel Xeon).", "ωB97X-D3(BJ) relaxations and vibrations, and single points in four functionals, in PySCF (16 atoms): 1,300 s on 16 vCPUs (AMD EPYC).", "search for a reaction's path, with the learned potential OrbMol-v2, 2 runs (18 atoms): 406 to 753 s each on 16 vCPUs (AMD EPYC).", "ωB97X-D3(BJ) saddle search and vibrations, and single points in four functionals, in PySCF (18 atoms): 2,717 s on 16 vCPUs (AMD EPYC).", "ωB97X-D3(BJ) relaxation of a complex, its vibrations, and single points in four functionals, in PySCF (18 atoms): 3,495 s on 16 vCPUs (AMD EPYC)."]}